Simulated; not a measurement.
{"material": "Pbcn W₂C(010) on R3m InGaZnO₄(11-20)", "family": "metals on semiconductors and insulators", "design": {"substrate": "InGaZnO4", "film": "W2C", "fit": 1}, "method": "One abrupt interface between two stoichiometric slabs in vacuum, at 0 K, with the film strained to the substrate. Indices are on the axes of each space group's standard setting. Each crystal was relaxed beforehand in r²SCAN+rVV10 in VASP. The learned potential PET-MAD ranked its faces and endings, and with D3 chose the arrangement, and but for magnetic metals and some other magnets set the film's thinning and inner displacements and each slab's far face, which DFT holds as they are. r²SCAN+rVV10 in our DFT code (PAW, 480 eV, dipole correction) relaxed up to 6 Å on each side of the interface, and the same atoms of each slab alone, for up to three pairs of endings. The values are those of the pair with the highest work of separation less the cost of its two cuts, which is the potential's less what the bare slabs gain in DFT. Band edges are those of the unstrained bulk crystals in HSE06, plus any spin–orbit shift from r²SCAN in VASP, lined up by the atoms' potentials in each slab's middle, and followed to the interface along any field there.", "check_against_measurements": {"summary": "The barriers were compared with published measurements on 249 pairs, whatever face was measured and with a pair's two barriers related by its measured gap, and were 0.45 eV off for electrons and 0.53 for holes (root mean square), with the largest misses on wide gaps. Their differences between two substrates under one metal beat predicting none, though for electrons only narrowly without the gaps of over 5 eV, but those between two metals on one substrate didn't: they were 0.44 eV off against 0.38, though 70% of those measured at 0.2 eV or more had the right sign. The works were compared with those of 62 pairs, mostly from liquid drops on ceramics or glass and then raised by 28% (the median by which the solid metals' calculated surface energies exceed their liquids' measured surface tensions), and were 0.76 J/m² too high on average, most of all on nitrides, SiC and diamond, and their differences were worse than predicting none (1.04 against 0.54 J/m²). The dipole is unchecked. Where two metals' barriers were calculated to differ by 0.65 eV or more, the measured difference was typically a third of that, so a ranking of metals is the calculation's, and may not hold in real contacts. The 25 electron barriers that were calculated at 0.6 eV or less, with 1.5 eV or more for holes, were 0.5 eV too low on average. About a fifth of the library was added after this comparison: most of its magnets, ordered alloys and semimetals, every crystal of over 24 atoms, and those with Pr, Nd or a noble gas. Eleven electron barriers with those metals, seven of them Cr's, were then 0.77 eV off, or 0.43 without Cr on BN, which was 2.2 eV too low. Three more were stopped unfinished.", "properties": {"electron barrier": {"bar": "missed, with an error in a change of substrate of 0.63 eV, against a bar of 0.40 and 1.31 for predicting no change", "least_change_taken_as_resolved": "0.65 eV"}, "hole barrier": {"bar": "missed, with an error in a change of substrate of 0.80 eV, against a bar of 0.40 and 1.71 for predicting no change", "least_change_taken_as_resolved": "0.8 eV"}}, "failed": {"a barrier's change between two metals on one substrate": "an error of 0.44 eV, against a bar of 0.40 and 0.38 for predicting no change", "work of separation": "an error in a change of 1.04 J/m², against a bar of 0.45 and 0.54 for predicting no change"}}, "known_limit": "Against measurements of liquid metals on crystals with a gap, this method's works of separation did worse than predicting no change. They are those of ideal, clean faces, and can be many times the measured ones, above all on diamond, SiC and nitrides. Our DFT code often warns that a k-mesh, which is shifted off Γ, lacks the crystal's symmetry. For 107 bulk crystals with that warning, the HSE06 gaps were within 0.1 eV of VASP's. Its effect on the slabs is untested.", "warnings": ["InGaZnO₄ is a small ordered cell, which stands for a crystal whose mixed atoms are usually disordered. Its gap and band edges may differ from a random one's by a few tenths of an eV.", "Nothing tests how far the two crystals would react in time, or whether this interface could be grown. Other faces, endings or oxygen contents can give very different values."], "caution": "Some of these results are doubtful; see the notes after them.", "substrate": {"formula": "InGaZnO4", "space_group": "R3m", "lattice_lengths_A": [3.31, 3.31, 25.721], "face": "(11-20)", "cells_in_the_ending": 1, "outer_planes_before_relaxing": "InGaZnO₄, InGaZnO₄ at 1.7 Å", "on_the_relaxed_bare_face": "each element's outermost atom lies at a depth of 0.0 Å for O, 0.3 Å for In, 0.3 Å for Ga and 0.4 Å for Zn", "hse06_gap_eV": 2.99, "r2scan_rvv10_gap_without_spin_orbit_coupling_eV": 1.71, "spin_orbit_coupling_included": true, "bare_ionisation_energy_eV": 7.15, "bare_electron_affinity_eV": 4.16}, "film": {"formula": "W2C", "space_group": "Pbcn", "lattice_lengths_A": [4.705, 6.063, 5.194], "face": "(010)", "cells_in_the_ending": 1, "outer_planes_before_relaxing": "W₂C, W₂C at 1.6 Å", "on_the_relaxed_bare_face": "each element's outermost atom lies at a depth of 0.0 Å for C and 0.3 Å for W", "note": "The lattice lengths are the unstrained crystal's, and the bare levels the strained film's.", "bare_work_function_eV": 4.76}, "fit": "4 cells of W₂C(010) on 2 of InGaZnO₄(11-20), with [100] along [2-201], in 98.3 Å² and 250 atoms; the film is strained by +0.8% and −0.2% in the plane and −0.2% along its normal", "values": {"electron_barrier_eV": -0.11, "hole_barrier_eV": 3.09, "work_of_separation_J_per_m2": 2.74, "shortest_distance_across_A": 1.96, "interface_dipole_eV": 0.7}, "standard_errors": {"work_of_separation_J_per_m2": 0.13, "electron_barrier_eV": 0.2, "hole_barrier_eV": 0.2, "interface_dipole_eV": 0.24, "shortest_distance_across_A": 0.01}, "definitions": {"electron_barrier_eV": "The substrate's conduction edge less the Fermi level.", "hole_barrier_eV": "The Fermi level less the substrate's valence edge.", "work_of_separation_J_per_m2": "The energy to part the interface into two relaxed slabs, with the film still strained.", "shortest_distance_across_A": "The shortest distance between an atom of the substrate and one of the film.", "interface_dipole_eV": "How far joining raises the film's levels against the substrate's, from where a common vacuum level puts them.", "standard_errors": "Rough allowances for tied endings, a field in a slab, charge in r²SCAN's bands or a semimetal's gap on the k-mesh. They aren't statistical, and leave out the method's own error."}, "search": ["the learned potential PET-MAD, with D3's dispersion, relaxed 32 placings of 2 pairs of endings, and has a work of separation of 2.66 J/m² for this one", "InGaZnO₄ ends, before relaxing and in one cell of its face, in InGaZnO₄, InGaZnO₄ at 1.7 Å", "W₂C ends, before relaxing and in one cell of its face, in W₂C, W₂C at 1.6 Å"], "other_endings": ["in the same DFT with W₂C ending in W₂C, W₂C at 1.5 Å, which ranks 0.24 J/m² behind: electron barrier −0.16 eV, hole barrier 3.15 eV, dipole +0.42 eV and work of separation 2.48 J/m², with a bare work function of 4.42 eV for W₂C and W–O nearest across (its joined cell's furthest atom, of O, moved 0.91 Å; less sure, for charge in r²SCAN's own bands, a negative barrier and the start of a reaction or of mixing)", "another pair of endings ties with the first, in this ranking or in the potential's alone, so its values could have come first"], "bonding": "shortest distance across 1.96 Å (W–O, the film's atom first); contacts within 1.17 times their covalent radii and 0.7 Å of both atoms' shortest: W–O 12.2 per nm² at 1.96–2.41 Å, C–Zn 2.0 per nm² at 2.07–2.19 Å, C–In 1.0 per nm² at 2.20 Å, W–Ga 4.1 per nm² at 2.53–2.69 Å, W–Zn 3.1 per nm² at 2.63–2.74 Å", "structure": {"cell_A": [[-3.822, 8.574, 0.0], [-11.466, 0.0, 0.0], [0.0, 0.0, 43.2]], "symbols": "Zn In Ga O O O O Zn In Ga O O O O Zn In Ga O O O O Zn In Ga O O O O Zn In Ga O O O O Zn In Ga O O O O Zn In Ga O O O O Zn In Ga O O O O Zn In Ga O O O O Zn In Ga O O O O Zn In Ga O O O O Zn In Ga O O O O Zn In Ga O O O O Zn In Ga O O O O Zn In Ga O O O O Zn In Ga O O O O Zn In Ga O O O O Zn In Ga O O O O Zn In Ga O O O O Zn In Ga O O O O Zn In Ga O O O O Zn In Ga O O O O C W W W W C C W W W W C C W W W W C C W W W W C C W W W W C C W W W W C C W W W W C C W W W W C C W W W W C C W W W W C C W W W W C C W W W W C C W W W W C C W W W W C C W W W W C C W W W W C", "substrate_atoms": 154, "positions_from_the_learned_potential_A": [[-11.1, 0.28, 7.33], [-3.8, 3.44, 7.22], [-13.57, 6.02, 7.23], [-3.95, 5.73, 7.1], [-13.36, 7.83, 6.99], [-13.31, 4.18, 6.96], [-11.15, 2.14, 7.07], [-6.64, 8.57, 8.61], [-12.4, 3.05, 8.63], [-10.54, 6.09, 8.71], [-12.43, 6.1, 8.77], [-10.44, 8.07, 8.6], [-4.85, 4.14, 8.94], [-2.82, 2.0, 8.63], [-15.27, 8.55, 10.38], [-3.82, 2.96, 10.39], [-13.38, 6.05, 10.39], [-3.82, 6.18, 10.37], [-13.33, 8.07, 10.32], [-1.95, 4.1, 10.35], [-11.49, 1.94, 10.36], [-2.87, 0.01, 12.02], [-12.42, 3.03, 12.02], [-10.51, 6.06, 12.02], [-12.42, 6.07, 12.02], [-10.51, 8.02, 12.02], [-4.78, 4.11, 12.02], [-2.87, 1.97, 12.02], [-11.47, 0.01, 13.67], [-3.82, 3.03, 13.67], [-13.38, 6.06, 13.67], [-3.82, 6.07, 13.67], [-13.38, 8.02, 13.67], [-1.91, 4.11, 13.67], [-11.47, 1.97, 13.67], [-2.87, 0.01, 15.33], [-12.42, 3.03, 15.33], [-10.51, 6.06, 15.33], [-12.42, 6.07, 15.33], [-10.51, 8.02, 15.33], [-4.78, 4.11, 15.33], [-2.87, 1.97, 15.33], [-11.47, 0.01, 16.98], [-3.82, 3.03, 16.98], [-13.38, 6.06, 16.98], [-3.82, 6.07, 16.98], [-13.38, 8.02, 16.98], [-1.91, 4.11, 16.98], [-11.47, 1.97, 16.98], [-2.87, 0.01, 18.64], [-12.42, 3.03, 18.64], [-10.51, 6.06, 18.64], [-12.42, 6.07, 18.64], [-10.51, 8.02, 18.64], [-4.78, 4.11, 18.64], [-2.87, 1.97, 18.64], [-11.45, 0.01, 20.27], [-3.77, 3.12, 20.28], [-13.33, 6.03, 20.29], [-3.75, 5.97, 20.19], [-13.36, 8.04, 20.35], [-1.83, 4.08, 20.36], [-11.41, 1.98, 20.37], [-2.75, 0.23, 21.63], [-12.3, 3.0, 22.06], [-10.43, 6.1, 21.96], [-12.33, 6.0, 21.92], [-10.59, 8.05, 21.95], [-4.75, 4.06, 22.01], [-2.76, 2.09, 22.01], [-4.65, 6.9, 24.45], [-3.74, 3.11, 23.72], [-13.27, 6.21, 23.47], [-3.55, 6.14, 23.04], [-12.99, 8.21, 23.75], [-12.45, 4.04, 24.16], [-11.43, 1.73, 24.07], [-5.37, 0.28, 7.33], [-9.53, 3.44, 7.22], [-7.84, 6.02, 7.23], [-9.68, 5.73, 7.1], [-7.63, 7.83, 6.99], [-7.58, 4.18, 6.96], [-5.42, 2.14, 7.07], [-12.37, 8.57, 8.61], [-6.66, 3.05, 8.63], [-4.81, 6.09, 8.71], [-6.7, 6.1, 8.77], [-4.71, 8.07, 8.6], [-10.59, 4.14, 8.94], [-8.55, 2.0, 8.63], [-9.53, 8.55, 10.38], [-9.55, 2.96, 10.39], [-7.65, 6.05, 10.39], [-9.55, 6.18, 10.37], [-7.6, 8.07, 10.32], [-7.68, 4.1, 10.35], [-5.75, 1.94, 10.36], [-8.6, 0.01, 12.02], [-6.69, 3.03, 12.02], [-4.78, 6.06, 12.02], [-6.69, 6.07, 12.02], [-4.78, 8.02, 12.02], [-10.51, 4.11, 12.02], [-8.6, 1.97, 12.02], [-5.73, 0.01, 13.67], [-9.55, 3.03, 13.67], [-7.64, 6.06, 13.67], [-9.55, 6.07, 13.67], [-7.64, 8.02, 13.67], [-7.64, 4.11, 13.67], [-5.73, 1.97, 13.67], [-8.6, 0.01, 15.33], [-6.69, 3.03, 15.33], [-4.78, 6.06, 15.33], [-6.69, 6.07, 15.33], [-4.78, 8.02, 15.33], [-10.51, 4.11, 15.33], [-8.6, 1.97, 15.33], [-5.73, 0.01, 16.98], [-9.55, 3.03, 16.98], [-7.64, 6.06, 16.98], [-9.55, 6.07, 16.98], [-7.64, 8.02, 16.98], [-7.64, 4.11, 16.98], [-5.73, 1.97, 16.98], [-8.6, 0.01, 18.64], [-6.69, 3.03, 18.64], [-4.78, 6.06, 18.64], [-6.69, 6.07, 18.64], [-4.78, 8.02, 18.64], [-10.51, 4.11, 18.64], [-8.6, 1.97, 18.64], [-5.78, 0.04, 20.28], [-9.53, 3.05, 20.26], [-7.67, 6.06, 20.24], [-9.56, 6.08, 20.29], [-7.7, 8.05, 20.29], [-7.64, 4.11, 20.28], [-5.7, 2.0, 20.35], [-8.67, 0.21, 21.91], [-6.61, 3.12, 21.95], [-4.8, 6.1, 21.74], [-6.72, 5.97, 21.87], [-4.91, 8.0, 21.76], [-10.5, 4.11, 21.91], [-8.5, 2.17, 22.09], [-10.39, 8.43, 23.8], [-9.25, 3.66, 23.53], [-7.28, 6.51, 23.57], [-9.19, 5.87, 23.44], [-8.25, 8.19, 24.01], [-7.08, 4.0, 24.01], [-6.02, 1.7, 24.18], [-11.5, 1.86, 36.24], [-2.0, 2.05, 35.97], [-6.67, 8.09, 35.96], [-11.16, 3.29, 34.62], [-0.38, 0.43, 34.62], [-3.38, 2.93, 34.63], [-12.46, 4.0, 33.11], [-6.59, 7.96, 33.1], [-2.09, 2.2, 33.1], [-0.35, 0.39, 31.59], [-11.19, 3.33, 31.59], [-2.43, 0.79, 31.57], [-11.5, 1.86, 30.11], [-2.1, 2.26, 30.09], [-6.57, 7.9, 30.09], [-11.17, 3.27, 28.56], [-0.36, 0.46, 28.56], [-3.38, 2.93, 28.59], [-12.46, 4.03, 27.06], [-6.6, 7.94, 27.12], [-2.09, 2.19, 27.11], [-0.43, 0.66, 25.58], [-11.2, 3.23, 25.58], [-2.41, 0.76, 25.55], [-13.42, 6.15, 36.24], [-3.91, 6.34, 35.97], [-4.76, 3.81, 35.96], [-13.07, 7.57, 34.62], [-2.29, 4.72, 34.62], [-5.29, 7.22, 34.63], [-14.37, 8.29, 33.11], [-4.68, 3.67, 33.1], [-4.0, 6.48, 33.1], [-2.27, 4.68, 31.59], [-13.1, 7.62, 31.59], [-4.34, 5.08, 31.57], [-13.42, 6.15, 30.11], [-4.02, 6.54, 30.09], [-4.66, 3.61, 30.09], [-13.1, 7.56, 28.57], [-2.29, 4.76, 28.56], [-5.29, 7.22, 28.58], [-14.37, 8.32, 26.99], [-4.68, 3.65, 27.12], [-4.0, 6.52, 27.07], [-2.34, 4.75, 25.62], [-12.95, 7.58, 25.59], [-4.35, 5.03, 25.56], [-8.64, 8.29, 36.24], [-10.6, 8.48, 35.97], [-11.45, 5.95, 35.96], [-4.47, 1.14, 34.62], [-8.98, 6.86, 34.62], [-8.16, 0.79, 34.63], [-5.77, 1.86, 33.11], [-11.37, 5.81, 33.1], [-6.87, 0.05, 33.1], [-8.95, 6.82, 31.59], [-4.5, 1.19, 31.59], [-11.03, 7.22, 31.57], [-8.63, 8.29, 30.11], [-6.88, 0.11, 30.09], [-11.35, 5.76, 30.08], [-4.46, 1.11, 28.54], [-8.99, 6.89, 28.56], [-8.15, 0.78, 28.58], [-5.74, 1.82, 27.02], [-11.34, 5.83, 27.06], [-6.86, 0.04, 27.11], [-8.96, 6.92, 25.6], [-4.38, 1.05, 25.56], [-10.97, 7.23, 25.46], [-6.73, 4.01, 36.24], [-8.69, 4.2, 35.97], [-9.54, 1.66, 35.96], [-6.38, 5.43, 34.62], [-7.07, 2.58, 34.62], [-10.07, 5.08, 34.63], [-7.68, 6.15, 33.11], [-9.46, 1.53, 33.1], [-8.78, 4.34, 33.1], [-7.04, 2.54, 31.59], [-6.41, 5.47, 31.59], [-9.12, 2.93, 31.57], [-6.73, 3.99, 30.1], [-8.79, 4.39, 30.09], [-9.43, 1.47, 30.09], [-6.39, 5.4, 28.57], [-7.06, 2.59, 28.55], [-10.09, 5.09, 28.58], [-7.68, 6.13, 27.05], [-9.43, 1.53, 27.11], [-8.83, 4.35, 27.1], [-7.1, 2.63, 25.62], [-6.42, 5.24, 25.65], [-9.13, 2.89, 25.55]], "relaxed_positions_A": [[-11.1, 0.28, 7.33], [-3.8, 3.44, 7.22], [-13.57, 6.02, 7.23], [-3.95, 5.73, 7.1], [-13.36, 7.83, 6.99], [-13.31, 4.18, 6.96], [-11.15, 2.14, 7.07], [-6.64, 8.57, 8.61], [-12.4, 3.05, 8.63], [-10.54, 6.09, 8.71], [-12.43, 6.1, 8.77], [-10.44, 8.07, 8.6], [-4.85, 4.14, 8.94], [-2.82, 2.0, 8.63], [-15.27, 8.55, 10.38], [-3.82, 2.96, 10.39], [-13.38, 6.05, 10.39], [-3.82, 6.18, 10.37], [-13.33, 8.07, 10.32], [-1.95, 4.1, 10.35], [-11.49, 1.94, 10.36], [-2.87, 0.01, 12.02], [-12.42, 3.03, 12.02], [-10.51, 6.06, 12.02], [-12.42, 6.07, 12.02], [-10.51, 8.02, 12.02], [-4.78, 4.11, 12.02], [-2.87, 1.97, 12.02], [-11.47, 0.01, 13.67], [-3.82, 3.03, 13.67], [-13.38, 6.06, 13.67], [-3.82, 6.07, 13.67], [-13.38, 8.02, 13.67], [-1.91, 4.11, 13.67], [-11.47, 1.97, 13.67], [-2.87, 0.01, 15.33], [-12.42, 3.03, 15.33], [-10.51, 6.06, 15.33], [-12.42, 6.07, 15.33], [-10.51, 8.02, 15.33], [-4.78, 4.11, 15.33], [-2.87, 1.97, 15.33], [-11.47, 0.01, 16.98], [-3.82, 3.03, 16.98], [-13.38, 6.06, 16.98], [-3.82, 6.07, 16.98], [-13.38, 8.02, 16.98], [-1.91, 4.11, 16.98], [-11.47, 1.97, 16.98], [-2.87, 0.01, 18.64], [-12.42, 3.03, 18.64], [-10.51, 6.06, 18.64], [-12.42, 6.07, 18.64], [-10.51, 8.02, 18.64], [-4.78, 4.11, 18.64], [-2.87, 1.97, 18.64], [-11.44, 0.02, 20.28], [-3.77, 3.11, 20.3], [-13.33, 6.02, 20.31], [-3.76, 5.98, 20.18], [-13.36, 8.02, 20.33], [-1.83, 4.07, 20.35], [-11.41, 1.98, 20.35], [-2.75, 0.23, 21.68], [-12.29, 2.96, 22.1], [-10.41, 6.1, 21.94], [-12.3, 5.99, 21.9], [-10.58, 8.04, 21.92], [-4.76, 4.06, 22.0], [-2.77, 2.1, 22.01], [-4.54, 6.9, 24.4], [-3.8, 3.09, 23.75], [-13.21, 6.29, 23.45], [-3.46, 6.11, 22.95], [-12.87, 8.22, 23.74], [-12.58, 4.03, 24.14], [-11.47, 1.8, 24.09], [-5.37, 0.28, 7.33], [-9.53, 3.44, 7.22], [-7.84, 6.02, 7.23], [-9.68, 5.73, 7.1], [-7.63, 7.83, 6.99], [-7.58, 4.18, 6.96], [-5.42, 2.14, 7.07], [-12.37, 8.57, 8.61], [-6.66, 3.05, 8.63], [-4.81, 6.09, 8.71], [-6.7, 6.1, 8.77], [-4.71, 8.07, 8.6], [-10.59, 4.14, 8.94], [-8.55, 2.0, 8.63], [-9.53, 8.55, 10.38], [-9.55, 2.96, 10.39], [-7.65, 6.05, 10.39], [-9.55, 6.18, 10.37], [-7.6, 8.07, 10.32], [-7.68, 4.1, 10.35], [-5.75, 1.94, 10.36], [-8.6, 0.01, 12.02], [-6.69, 3.03, 12.02], [-4.78, 6.06, 12.02], [-6.69, 6.07, 12.02], [-4.78, 8.02, 12.02], [-10.51, 4.11, 12.02], [-8.6, 1.97, 12.02], [-5.73, 0.01, 13.67], [-9.55, 3.03, 13.67], [-7.64, 6.06, 13.67], [-9.55, 6.07, 13.67], [-7.64, 8.02, 13.67], [-7.64, 4.11, 13.67], [-5.73, 1.97, 13.67], [-8.6, 0.01, 15.33], [-6.69, 3.03, 15.33], [-4.78, 6.06, 15.33], [-6.69, 6.07, 15.33], [-4.78, 8.02, 15.33], [-10.51, 4.11, 15.33], [-8.6, 1.97, 15.33], [-5.73, 0.01, 16.98], [-9.55, 3.03, 16.98], [-7.64, 6.06, 16.98], [-9.55, 6.07, 16.98], [-7.64, 8.02, 16.98], [-7.64, 4.11, 16.98], [-5.73, 1.97, 16.98], [-8.6, 0.01, 18.64], [-6.69, 3.03, 18.64], [-4.78, 6.06, 18.64], [-6.69, 6.07, 18.64], [-4.78, 8.02, 18.64], [-10.51, 4.11, 18.64], [-8.6, 1.97, 18.64], [-5.76, 0.04, 20.3], [-9.53, 3.05, 20.27], [-7.66, 6.06, 20.26], [-9.54, 6.08, 20.27], [-7.69, 8.05, 20.29], [-7.62, 4.1, 20.29], [-5.69, 2.0, 20.33], [-8.68, 0.22, 21.89], [-6.6, 3.08, 21.97], [-4.8, 6.09, 21.74], [-6.71, 6.01, 21.88], [-4.91, 7.99, 21.75], [-10.5, 4.1, 21.9], [-8.51, 2.17, 22.06], [-10.6, 8.38, 23.82], [-9.24, 3.68, 23.53], [-7.28, 6.55, 23.6], [-9.21, 5.87, 23.43], [-8.3, 8.18, 24.03], [-7.05, 3.98, 24.03], [-6.2, 1.61, 24.21], [-11.51, 1.87, 36.28], [-2.0, 2.06, 36.0], [-6.68, 8.1, 36.0], [-11.17, 3.3, 34.66], [-0.39, 0.44, 34.66], [-3.39, 2.94, 34.66], [-12.46, 4.01, 33.15], [-6.59, 7.96, 33.14], [-2.1, 2.2, 33.14], [-0.36, 0.4, 31.63], [-11.19, 3.34, 31.63], [-2.43, 0.8, 31.6], [-11.51, 1.87, 30.15], [-2.11, 2.26, 30.12], [-6.58, 7.91, 30.12], [-11.16, 3.27, 28.56], [-0.38, 0.46, 28.59], [-3.39, 2.95, 28.6], [-12.46, 4.0, 27.06], [-6.59, 7.93, 27.14], [-2.09, 2.17, 27.16], [-0.47, 0.65, 25.61], [-11.22, 3.24, 25.54], [-2.43, 0.75, 25.53], [-13.42, 6.16, 36.28], [-3.92, 6.35, 36.0], [-4.77, 3.82, 36.0], [-13.08, 7.58, 34.66], [-2.3, 4.73, 34.66], [-5.3, 7.23, 34.66], [-14.38, 8.3, 33.15], [-4.68, 3.68, 33.14], [-4.01, 6.49, 33.14], [-2.27, 4.69, 31.63], [-13.1, 7.62, 31.63], [-4.34, 5.08, 31.6], [-13.42, 6.15, 30.14], [-4.01, 6.53, 30.12], [-4.67, 3.62, 30.12], [-13.1, 7.58, 28.59], [-2.29, 4.75, 28.55], [-5.29, 7.21, 28.62], [-14.39, 8.36, 27.02], [-4.68, 3.67, 27.12], [-4.02, 6.55, 27.06], [-2.29, 4.85, 25.66], [-13.03, 7.48, 25.68], [-4.32, 5.01, 25.49], [-8.64, 8.3, 36.28], [-10.6, 8.49, 36.0], [-11.46, 5.96, 36.0], [-4.48, 1.15, 34.66], [-8.98, 6.87, 34.66], [-8.17, 0.8, 34.66], [-5.78, 1.87, 33.15], [-11.37, 5.82, 33.14], [-6.87, 0.06, 33.14], [-8.96, 6.83, 31.63], [-4.5, 1.19, 31.63], [-11.03, 7.23, 31.6], [-8.64, 8.3, 30.14], [-6.88, 0.11, 30.12], [-11.37, 5.78, 30.11], [-4.48, 1.12, 28.55], [-8.99, 6.9, 28.56], [-8.15, 0.8, 28.63], [-5.76, 1.83, 27.01], [-11.36, 5.83, 27.11], [-6.85, 0.03, 27.17], [-9.0, 6.9, 25.6], [-4.4, 1.02, 25.55], [-11.0, 7.26, 25.52], [-6.73, 4.02, 36.28], [-8.69, 4.21, 36.0], [-9.55, 1.67, 36.0], [-6.39, 5.44, 34.66], [-7.07, 2.59, 34.66], [-10.08, 5.08, 34.66], [-7.69, 6.16, 33.15], [-9.46, 1.53, 33.14], [-8.78, 4.35, 33.14], [-7.05, 2.54, 31.63], [-6.42, 5.48, 31.63], [-9.12, 2.94, 31.6], [-6.73, 4.01, 30.14], [-8.79, 4.4, 30.12], [-9.45, 1.49, 30.13], [-6.39, 5.4, 28.57], [-7.05, 2.61, 28.57], [-10.09, 5.1, 28.63], [-7.67, 6.14, 27.04], [-9.42, 1.56, 27.17], [-8.83, 4.38, 27.14], [-7.11, 2.64, 25.64], [-6.38, 5.28, 25.64], [-9.16, 2.92, 25.6]], "largest_force_eV_per_A": 0.052}, "notes_on_the_results": {"warnings": ["The Fermi level has reached r²SCAN's own conduction band, whose carriers hold it back, so the barriers are less sure. The edges are read just behind the relaxed atoms.", "A negative barrier's size isn't reliable, since the edges were corrected after the charge had settled, and the k-mesh misses the band's extremum. It means that there is little or no barrier, and that the other is about the gap.", "The joined cell has rearranged, moving an atom of Zn in InGaZnO₄ by 2.0 Å, and another search could end elsewhere.", "The crystals have begun to react or mix, and the values include that. These atoms have lost at least half of their shortest bonds to their own crystal, and are bonded to the other: 1 Zn of InGaZnO₄ (from O to C), 1 In of InGaZnO₄ (from O to W) and 2 O of InGaZnO₄ (from In to W)."]}, "run_times": ["structure search with the learned potential PET-MAD and D3 (250 atoms): 733 s on 16 vCPUs (Intel Xeon).", "r²SCAN+rVV10 potentials and edges of a bulk crystal in our DFT code (7 atoms): 7 s on 16 vCPUs (AMD EPYC).", "HSE06 band edges of a bulk crystal in our DFT code (7 atoms): 10 s on 16 vCPUs (AMD EPYC).", "r²SCAN+rVV10 relaxation of a slab in our DFT code, 5 runs (96 to 250 atoms): 81 to 1,043 s each on 16 vCPUs (AMD EPYC).", "r²SCAN+rVV10 single point of a slab in our DFT code, 2 runs (250 atoms): 453 to 542 s each on 60 vCPUs (AMD EPYC).", "r²SCAN+rVV10 single point of a slab in our DFT code, 3 runs (96 to 154 atoms): 80 to 200 s each on 16 vCPUs (AMD EPYC)."]}